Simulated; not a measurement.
{"material": "Pm-3m VRh₃(111) on P6₃/m PrBr₃(10-10)", "family": "metals on semiconductors and insulators", "design": {"substrate": "PrBr3", "film": "VRh3", "fit": 1}, "method": "One abrupt interface between two stoichiometric slabs in vacuum, at 0 K, with the film strained to the substrate. Indices are on the axes of each space group's standard setting. Each crystal was relaxed beforehand in r²SCAN+rVV10 in VASP. The learned potential PET-MAD ranked its faces and endings, and with D3 chose the arrangement, and but for magnetic metals and some other magnets set the film's thinning and inner displacements and each slab's far face, which DFT holds as they are. r²SCAN+rVV10 in our DFT code (PAW, 480 eV, dipole correction) relaxed up to 6 Å on each side of the interface, and the same atoms of each slab alone, for up to three pairs of endings. The values are those of the pair with the highest work of separation less the cost of its two cuts, which is the potential's less what the bare slabs gain in DFT. Band edges are those of the unstrained bulk crystals in HSE06, plus any spin–orbit shift from r²SCAN in VASP, lined up by the atoms' potentials in each slab's middle, and followed to the interface along any field there.", "check_against_measurements": {"summary": "The barriers were compared with published measurements on 249 pairs, whatever face was measured and with a pair's two barriers related by its measured gap, and were 0.45 eV off for electrons and 0.53 for holes (root mean square), with the largest misses on wide gaps. Their differences between two substrates under one metal beat predicting none, though for electrons only narrowly without the gaps of over 5 eV, but those between two metals on one substrate didn't: they were 0.44 eV off against 0.38, though 70% of those measured at 0.2 eV or more had the right sign. The works were compared with those of 62 pairs, mostly from liquid drops on ceramics or glass and then raised by 28% (the median by which the solid metals' calculated surface energies exceed their liquids' measured surface tensions), and were 0.76 J/m² too high on average, most of all on nitrides, SiC and diamond, and their differences were worse than predicting none (1.04 against 0.54 J/m²). The dipole is unchecked. Where two metals' barriers were calculated to differ by 0.65 eV or more, the measured difference was typically a third of that, so a ranking of metals is the calculation's, and may not hold in real contacts. The 25 electron barriers that were calculated at 0.6 eV or less, with 1.5 eV or more for holes, were 0.5 eV too low on average. About a fifth of the library was added after this comparison: most of its magnets, ordered alloys and semimetals, every crystal of over 24 atoms, and those with Pr, Nd or a noble gas. Eleven electron barriers with those metals, seven of them Cr's, were then 0.77 eV off, or 0.43 without Cr on BN, which was 2.2 eV too low. Three more were stopped unfinished.", "properties": {"electron barrier": {"bar": "missed, with an error in a change of substrate of 0.63 eV, against a bar of 0.40 and 1.31 for predicting no change", "least_change_taken_as_resolved": "0.65 eV"}, "hole barrier": {"bar": "missed, with an error in a change of substrate of 0.80 eV, against a bar of 0.40 and 1.71 for predicting no change", "least_change_taken_as_resolved": "0.8 eV"}}, "failed": {"a barrier's change between two metals on one substrate": "an error of 0.44 eV, against a bar of 0.40 and 0.38 for predicting no change", "work of separation": "an error in a change of 1.04 J/m², against a bar of 0.45 and 0.54 for predicting no change"}}, "known_limit": "Against measurements of liquid metals on crystals with a gap, this method's works of separation did worse than predicting no change. They are those of ideal, clean faces, and can be many times the measured ones, above all on diamond, SiC and nitrides.", "warnings": ["The 4f electrons of Pr are held in the core, as for a trivalent atom, by pslibrary's PAW files with an added f projector that was set by agreement with VASP.", "In real PrBr₃, 4f levels can lie inside this gap, which may then be narrower by over 1 eV, with a higher valence edge, and neither code has them.", "Nothing tests how far the two crystals would react in time, or whether this interface could be grown. Other faces, endings or oxygen contents can give very different values."], "substrate": {"formula": "PrBr3", "space_group": "P6_3/m", "lattice_lengths_A": [7.934, 7.934, 4.442], "face": "(10-10)", "cells_in_the_ending": 1, "outer_planes_before_relaxing": "Br, PrBr at 1.6 Å, Br at 2.0 Å", "on_the_relaxed_bare_face": "each element's outermost atom lies at a depth of 0.0 Å for Br and 1.8 Å for Pr", "hse06_gap_eV": 4.31, "r2scan_rvv10_gap_without_spin_orbit_coupling_eV": 3.87, "spin_orbit_coupling_included": true, "bare_ionisation_energy_eV": 7.69, "bare_electron_affinity_eV": 3.38}, "film": {"formula": "VRh3", "space_group": "Pm-3m", "lattice_lengths_A": [3.769, 3.769, 3.769], "face": "(111)", "cells_in_the_ending": 1, "outer_planes_before_relaxing": "VRh₃, VRh₃ at 2.2 Å", "on_the_relaxed_bare_face": "each element's outermost atom lies at a depth of 0.0 Å for Rh and 0.2 Å for V", "note": "The lattice lengths are the unstrained crystal's, and the bare levels the strained film's.", "bare_work_function_eV": 5.29}, "fit": "3 cells of VRh₃(111) on 2 of PrBr₃(10-10), with [11-2] along [0001], in 70.5 Å² and 120 atoms; the film is strained by −0.8% and −3.8% in the plane and +1.3% along its normal", "values": {"electron_barrier_eV": 1.28, "hole_barrier_eV": 3.03, "work_of_separation_J_per_m2": 0.67, "shortest_distance_across_A": 2.48, "interface_dipole_eV": 0.63}, "standard_errors": {}, "definitions": {"electron_barrier_eV": "The substrate's conduction edge less the Fermi level.", "hole_barrier_eV": "The Fermi level less the substrate's valence edge.", "work_of_separation_J_per_m2": "The energy to part the interface into two relaxed slabs, with the film still strained.", "shortest_distance_across_A": "The shortest distance between an atom of the substrate and one of the film.", "interface_dipole_eV": "How far joining raises the film's levels against the substrate's, from where a common vacuum level puts them."}, "search": ["the learned potential PET-MAD, with D3's dispersion, relaxed 32 placings, and has a work of separation of 0.80 J/m² for this one", "PrBr₃ ends, before relaxing and in one cell of its face, in Br, PrBr at 1.6 Å, Br at 2.0 Å", "VRh₃ ends, before relaxing and in one cell of its face, in VRh₃, VRh₃ at 2.2 Å", "the potential has no spin, and was given La in place of Pr"], "other_endings": [], "bonding": "shortest distance across 2.48 Å (Rh–Br, the film's atom first); contacts within 1.17 times their covalent radii and 0.7 Å of both atoms' shortest: Rh–Br 7.1 per nm² at 2.48–2.73 Å, V–Br 4.3 per nm² at 2.53–2.87 Å, Rh–Pr 2.8 per nm² at 3.07–3.23 Å", "structure": {"cell_A": [[-8.883, 0.0, 0.0], [-4.442, -7.934, 0.0], [0.0, 0.0, 46.08]], "symbols": "Br Br Pr Br Br Pr Br Br Br Br Pr Br Br Pr Br Br Br Br Pr Br Br Pr Br Br Br Br Pr Br Br Pr Br Br Br Br Pr Br Br Pr Br Br Br Br Pr Br Br Pr Br Br V Rh Rh Rh V Rh Rh Rh V Rh Rh Rh V Rh Rh Rh V Rh Rh Rh V Rh Rh Rh V Rh Rh Rh V Rh Rh Rh V Rh Rh Rh V Rh Rh Rh V Rh Rh Rh V Rh Rh Rh V Rh Rh Rh V Rh Rh Rh V Rh Rh Rh V Rh Rh Rh V Rh Rh Rh V Rh Rh Rh", "substrate_atoms": 48, "positions_from_the_learned_potential_A": [[-7.77, -3.0, 6.9], [-7.77, -6.11, 8.39], [-5.55, -3.94, 8.7], [-5.55, -0.87, 9.02], [-7.77, -3.14, 10.68], [-7.77, -0.02, 10.98], [-5.55, -5.86, 11.22], [-5.55, -1.26, 12.72], [-7.77, -6.67, 13.9], [-7.77, -2.1, 15.35], [-5.55, -7.93, 15.6], [-5.55, -4.81, 15.95], [-7.77, -7.09, 17.54], [-7.77, -3.97, 17.89], [-5.55, -1.86, 18.13], [-5.55, -5.23, 19.59], [-7.77, -2.71, 20.77], [-7.8, -6.15, 22.46], [-5.55, -4.0, 22.39], [-5.56, -0.86, 23.05], [-7.79, -3.3, 24.35], [-7.76, -0.13, 25.1], [-5.58, -5.99, 25.5], [-5.48, -2.04, 26.25], [-3.33, -3.0, 6.9], [-12.21, -6.11, 8.39], [-9.99, -3.94, 8.7], [-1.11, -0.87, 9.02], [-3.33, -3.14, 10.68], [-3.33, -0.02, 10.98], [-9.99, -5.86, 11.22], [-1.11, -1.26, 12.72], [-12.21, -6.67, 13.9], [-3.33, -2.1, 15.35], [-9.99, -7.93, 15.6], [-9.99, -4.81, 15.95], [-12.21, -7.09, 17.54], [-3.33, -3.97, 17.89], [-1.11, -1.86, 18.13], [-9.99, -5.23, 19.59], [-3.33, -2.71, 20.77], [-12.2, -6.15, 22.47], [-9.99, -3.97, 22.36], [-1.1, -0.83, 23.01], [-3.3, -3.3, 24.32], [-3.35, -0.12, 25.06], [-10.03, -5.96, 25.6], [-1.11, -1.82, 26.24], [-7.24, -5.96, 39.02], [-9.45, -2.02, 39.18], [-9.45, -4.62, 39.18], [-7.25, -3.32, 39.18], [-8.74, -3.32, 37.13], [-6.52, -7.29, 36.98], [-6.52, -4.64, 36.98], [-8.75, -5.97, 36.99], [-10.24, -5.96, 34.74], [-8.02, -4.64, 34.81], [-8.02, -7.29, 34.81], [-10.24, -3.32, 34.8], [-7.3, -5.97, 32.72], [-9.52, -2.0, 32.61], [-9.52, -4.64, 32.6], [-7.3, -3.32, 32.62], [-8.8, -3.33, 30.32], [-6.57, -7.26, 30.43], [-6.58, -4.66, 30.43], [-8.8, -5.97, 30.41], [-10.29, -5.98, 28.3], [-8.1, -4.64, 28.26], [-8.05, -2.03, 28.28], [-10.29, -3.33, 28.3], [-2.8, -3.32, 39.02], [-9.45, -7.31, 39.18], [-5.01, -1.98, 39.18], [-2.81, -0.68, 39.18], [-4.3, -0.67, 37.13], [-10.96, -4.65, 36.98], [-2.07, -1.99, 36.98], [-4.3, -3.32, 36.99], [-5.8, -3.32, 34.74], [-3.58, -2.0, 34.81], [-3.58, -4.64, 34.81], [-5.8, -0.68, 34.8], [-2.85, -3.33, 32.72], [-9.52, -7.29, 32.6], [-5.07, -2.0, 32.61], [-2.86, -0.67, 32.61], [-4.35, -0.65, 30.3], [-11.01, -4.64, 30.42], [-2.16, -1.99, 30.44], [-4.35, -3.34, 30.44], [-5.86, -3.36, 28.44], [-3.65, -1.99, 28.27], [-8.04, -7.31, 28.21], [-5.86, -0.62, 28.25], [-7.24, -0.67, 39.02], [-5.01, -4.66, 39.18], [-5.01, -7.27, 39.18], [-11.69, -5.97, 39.18], [-4.3, -5.96, 37.13], [-6.52, -2.0, 36.98], [-10.96, -7.28, 36.98], [-8.75, -0.68, 36.99], [-1.36, -0.67, 34.74], [-12.46, -7.29, 34.81], [-8.02, -2.0, 34.81], [-5.8, -5.97, 34.8], [-7.29, -0.67, 32.72], [-5.08, -4.65, 32.61], [-5.08, -7.29, 32.61], [-11.74, -5.96, 32.61], [-4.36, -5.95, 30.28], [-6.58, -1.99, 30.44], [-11.02, -7.29, 30.41], [-8.79, -0.68, 30.44], [-1.42, -0.62, 28.43], [-12.55, -7.29, 28.24], [-3.62, -4.68, 28.26], [-5.85, -5.93, 28.14]], "relaxed_positions_A": [[-7.77, -3.0, 6.9], [-7.77, -6.11, 8.39], [-5.55, -3.94, 8.7], [-5.55, -0.87, 9.02], [-7.77, -3.14, 10.68], [-7.77, -0.02, 10.98], [-5.55, -5.86, 11.22], [-5.55, -1.26, 12.72], [-7.77, -6.67, 13.9], [-7.77, -2.1, 15.35], [-5.55, -7.93, 15.6], [-5.55, -4.81, 15.95], [-7.77, -7.09, 17.54], [-7.77, -3.97, 17.89], [-5.55, -1.86, 18.13], [-5.55, -5.23, 19.59], [-7.77, -2.71, 20.77], [-7.77, -6.13, 22.35], [-5.55, -4.0, 22.43], [-5.54, -0.88, 23.05], [-7.75, -3.31, 24.31], [-7.76, 0.01, 25.22], [-5.67, -5.98, 25.41], [-5.47, -2.03, 26.24], [-3.33, -3.0, 6.9], [-12.21, -6.11, 8.39], [-9.99, -3.94, 8.7], [-1.11, -0.87, 9.02], [-3.33, -3.14, 10.68], [-3.33, -0.02, 10.98], [-9.99, -5.86, 11.22], [-1.11, -1.26, 12.72], [-12.21, -6.67, 13.9], [-3.33, -2.1, 15.35], [-9.99, -7.93, 15.6], [-9.99, -4.81, 15.95], [-12.21, -7.09, 17.54], [-3.33, -3.97, 17.89], [-1.11, -1.86, 18.13], [-9.99, -5.23, 19.59], [-3.33, -2.71, 20.77], [-12.21, -6.12, 22.41], [-9.97, -4.0, 22.42], [-1.09, -0.87, 23.04], [-3.28, -3.34, 24.34], [-3.33, -0.19, 25.07], [-9.92, -5.96, 25.41], [-0.99, -1.9, 26.25], [-7.27, -5.96, 39.02], [-9.48, -2.01, 39.19], [-9.48, -4.62, 39.19], [-7.28, -3.32, 39.18], [-8.77, -3.32, 37.13], [-6.55, -7.29, 36.99], [-6.55, -4.64, 36.99], [-8.78, -5.97, 37.0], [-10.28, -5.96, 34.75], [-8.06, -4.64, 34.81], [-8.06, -7.29, 34.81], [-10.28, -3.32, 34.81], [-7.34, -5.97, 32.7], [-9.56, -2.0, 32.61], [-9.56, -4.64, 32.61], [-7.33, -3.32, 32.61], [-8.82, -3.34, 30.31], [-6.59, -7.28, 30.42], [-6.59, -4.66, 30.42], [-8.81, -5.97, 30.43], [-10.31, -5.98, 28.26], [-8.1, -4.64, 28.28], [-8.09, -2.04, 28.25], [-10.32, -3.39, 28.28], [-2.83, -3.32, 39.02], [-9.48, -7.3, 39.19], [-5.04, -1.98, 39.19], [-2.84, -0.67, 39.18], [-4.33, -0.67, 37.13], [-10.99, -4.65, 36.99], [-2.11, -1.99, 36.99], [-4.34, -3.32, 37.0], [-5.83, -3.32, 34.75], [-3.62, -2.0, 34.81], [-3.62, -4.64, 34.81], [-5.84, -0.68, 34.81], [-2.89, -3.32, 32.69], [-9.56, -7.29, 32.6], [-5.11, -1.99, 32.61], [-2.89, -0.67, 32.62], [-4.37, -0.67, 30.28], [-11.02, -4.65, 30.41], [-2.17, -1.98, 30.43], [-4.37, -3.33, 30.44], [-5.89, -3.36, 28.41], [-3.66, -1.99, 28.27], [-8.07, -7.32, 28.19], [-5.88, -0.64, 28.25], [-7.27, -0.67, 39.02], [-5.04, -4.66, 39.19], [-5.04, -7.27, 39.19], [-11.73, -5.96, 39.18], [-4.33, -5.96, 37.13], [-6.55, -2.0, 36.99], [-10.99, -7.28, 36.99], [-8.78, -0.68, 37.0], [-1.39, -0.67, 34.75], [-12.5, -7.29, 34.81], [-8.06, -2.0, 34.81], [-5.84, -5.96, 34.81], [-7.33, -0.67, 32.69], [-5.11, -4.65, 32.61], [-5.11, -7.28, 32.61], [-11.78, -5.96, 32.62], [-4.38, -5.96, 30.29], [-6.61, -2.01, 30.42], [-11.03, -7.29, 30.4], [-8.81, -0.68, 30.43], [-1.43, -0.61, 28.38], [-12.54, -7.29, 28.19], [-3.66, -4.69, 28.29], [-5.86, -5.96, 28.14]], "largest_force_eV_per_A": 0.048}, "run_times": ["structure search with the learned potential PET-MAD and D3 (120 atoms): 193 s on 16 vCPUs (AMD EPYC).", "r²SCAN+rVV10 potentials and edges of a bulk crystal in our DFT code (8 atoms): 11 s on 16 vCPUs (Intel Xeon).", "HSE06 band edges of a bulk crystal in our DFT code (8 atoms): 16 s on 16 vCPUs (AMD EPYC).", "r²SCAN+rVV10 relaxation of a slab in our DFT code, 3 runs (48 to 120 atoms): 39 to 617 s each on 16 vCPUs (Intel Xeon).", "r²SCAN+rVV10 single point of a slab in our DFT code, 3 runs (48 to 120 atoms): 87 to 556 s each on 16 vCPUs (Intel Xeon)."]}